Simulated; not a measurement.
{"material": "Pca2₁ Bi₂MoO₆(110) on P4₂/mnm MgH₂(100)", "family": "junctions of semiconductors and insulators", "design": {"substrate": "MgH2", "film": "Bi2MoO6", "fit": 1}, "method": "One abrupt interface between two stoichiometric slabs in vacuum, at 0 K, with the film strained to the substrate. The bulk runs that line the slabs up are on that build too, but HSE06's edges are from an earlier one, and keep the places that they have there against the middle of r²SCAN+rVV10's gap. Indices are on the axes of each space group's standard setting. Each crystal was relaxed beforehand in r²SCAN+rVV10 in VASP. The learned potential PET-MAD ranked its faces and endings, and with D3 chose the arrangement, and but for magnetic metals and some other magnets set the film's thinning and inner displacements and each slab's far face, which DFT at first holds as they are. On earlier builds of our DFT code (PAW, 480 eV, dipole correction), r²SCAN+rVV10 first relaxed up to 6 Å on each side of the interface, and the same atoms of each slab alone, for up to three pairs of endings. The reported pair is the one that then had the highest work of separation less the cost of its two cuts, which is the potential's less what the bare slabs gain in DFT. Our DFT code's own optimiser moved every atom of the film, in the joined cell and alone, and the substrate's outer layers in the joined cell. The bare substrate stayed as it was. Band edges are those of the unstrained bulk crystals in HSE06, plus any spin–orbit shift, lined up by the atoms' potentials in each slab's middle, and followed to the interface along any field there. The spin–orbit shifts of Bi₂MoO₆ are HSE06's own, on that build. They're how far the whole zone's edges move, against the mean potential, when the coupling is turned on.", "check_against_measurements": {"summary": "The valence offsets were compared with published measurements on 103 pairs, whatever face was measured, and the conduction offsets on 40, many of them derived from measured gaps. They were 0.91 and 0.93 eV off (root mean square). Half of the valence offsets were within 0.38 eV, but 19 missed by over 1 eV, and the worst by 3.9 eV. Sorted afterwards, those with a face that is said to be made neutral by a partly filled plane, or with a warning of a field, did no better than predicting no change, and those with a gap of over 6 eV were about 1.2 eV off. The work and the dipole are unchecked. About a fifth of the library was added after this comparison: most of its magnets, ordered alloys and semimetals, every crystal of over 24 atoms, and those with Pr, Nd or a noble gas.", "properties": {"valence offset": {"bar": "missed, with a mean error in a change of 0.92 eV, against a bar of 0.35 and 1.76 for predicting no change", "least_change_taken_as_resolved": "0.95 eV"}, "conduction offset": {"bar": "missed, with a mean error in a change of 0.70 eV, against a bar of 0.35 and 1.42 for predicting no change", "least_change_taken_as_resolved": "0.95 eV"}}}, "warnings": ["Only those faces of Bi₂MoO₆ that have small cells were tried, so it may have one of lower energy.", "Nothing tests how far the two crystals would react in time, or whether this interface could be grown. Other faces, endings or oxygen contents can give very different values."], "caution": "Some of these results are doubtful; see the notes after them.", "substrate": {"formula": "MgH2", "space_group": "P4_2/mnm", "lattice_lengths_A": [4.468, 4.468, 2.988], "face": "(100)", "cells_in_the_ending": 1, "outer_planes_before_relaxing": "H, Mg at 0.9 Å, H at 1.7 Å, H at 2.2 Å", "on_the_relaxed_bare_face": "each element's outermost atom lies at a depth of 0.0 Å for H and 1.0 Å for Mg", "hse06_gap_eV": 4.86, "r2scan_rvv10_gap_without_spin_orbit_coupling_eV": 4.37, "spin_orbit_coupling_included": false, "bare_ionisation_energy_eV": 7.35, "bare_electron_affinity_eV": 2.49}, "film": {"formula": "Bi2MoO6", "space_group": "Pca2_1", "lattice_lengths_A": [5.474, 16.184, 5.473], "face": "(110)", "cells_in_the_ending": 1, "outer_planes_before_relaxing": "O₂, Bi₂O at 0.7 Å, Mo₂O₅ at 1.6 Å, O at 1.9 Å (the cut goes through a plane of Bi₂O₃, and leaves it partly filled, with O₂)", "on_the_relaxed_bare_face": "each element's outermost atom lies at a depth of 0.0 Å for O, 0.6 Å for Bi and 1.2 Å for Mo", "note": "The lattice lengths are the unstrained crystal's, and the bare levels the strained film's.", "hse06_gap_eV": 3.04, "r2scan_rvv10_gap_without_spin_orbit_coupling_eV": 2.25, "spin_orbit_coupling_included": true, "bare_ionisation_energy_eV": 7.18, "bare_electron_affinity_eV": 4.14}, "fit": "1 cell of Bi₂MoO₆(110) on 7 of MgH₂(100), with [001] along [01-1], in 93.4 Å² and 333 atoms; the film is strained by +3.1% and −3.1% in the plane, and started at +0.2% along its normal", "values": {"valence_offset_eV": -0.66, "conduction_offset_eV": -2.48, "work_of_separation_J_per_m2": 0.71, "shortest_distance_across_A": 1.94, "interface_dipole_eV": -0.83, "alignment": "staggered (type II), with the lower conduction edge in Bi₂MoO₆ and the higher valence edge in MgH₂"}, "standard_errors": {}, "definitions": {"valence_offset_eV": "The film's valence edge less the substrate's.", "conduction_offset_eV": "The film's conduction edge less the substrate's.", "work_of_separation_J_per_m2": "The energy to part the interface into two relaxed slabs, with the film still strained.", "shortest_distance_across_A": "The shortest distance between an atom of the substrate and one of the film.", "interface_dipole_eV": "How far joining raises the film's levels against the substrate's, from where a common vacuum level puts them."}, "search": ["the learned potential PET-MAD, with D3's dispersion, relaxed 32 placings of 2 pairs of endings, and has a work of separation of 0.76 J/m² for this one", "MgH₂ ends, before relaxing and in one cell of its face, in H, Mg at 0.9 Å, H at 1.7 Å, H at 2.2 Å", "Bi₂MoO₆ ends, before relaxing and in one cell of its face, in O₂, Bi₂O at 0.7 Å, Mo₂O₅ at 1.6 Å, O at 1.9 Å (the cut goes through a plane of Bi₂O₃, and leaves it partly filled, with O₂)"], "other_endings": ["ranked 0.03 J/m² behind, while the films were nearly rigid, was the pair with Bi₂MoO₆ ending in Bi₂O₃, O₃ at 0.9 Å, Mo₂O₃ at 1.1 Å, Bi₂O₂ at 2.0 Å", "only the first pair of endings had its film freed, so the others' values aren't given"], "bonding": "shortest distance across 1.94 Å (Bi–H, the film's atom first); contacts within 1.17 times their covalent radii and 0.7 Å of both atoms' shortest: Bi–H 2.1 per nm² at 1.94–1.96 Å, O–Mg 7.5 per nm² at 1.96–2.11 Å, Mo–H 2.1 per nm² at 2.04–2.16 Å", "structure": {"cell_A": [[2.988, 4.468, 0.0], [-14.938, 8.935, 0.0], [0.0, 0.0, 56.0]], "symbols": "H Mg H H Mg H H Mg H H Mg H H Mg H H Mg H H Mg H H Mg H H Mg H H Mg H H Mg H H Mg H H Mg H H Mg H H Mg H H Mg H H Mg H H Mg H H Mg H H Mg H H Mg H H Mg H H Mg H H Mg H H Mg H H Mg H H Mg H H Mg H H Mg H H Mg H H Mg H H Mg H H Mg H H Mg H H Mg H H Mg H H Mg H H Mg H H Mg H H Mg H H Mg H H Mg H H Mg H H Mg H H Mg H H Mg H H Mg H H Mg H H Mg H H Mg H H Mg H H Mg H H Mg H H Mg H H Mg H H Mg H H Mg H H Mg H H Mg H H Mg H H Mg H H Mg H H Mg H O O Bi O Bi O O Mo Mo O O O O Bi O O Bi O O Bi O O Bi O O O O Mo Mo O O Bi O Bi O O O O Bi O Bi O O Mo Mo O O O O Bi O O Bi O O Bi O O Bi O O O O Mo Mo O O Bi O Bi O O O O Bi O Bi O O Mo Mo O O O O Bi O O Bi O O Bi O O Bi O O O O Mo Mo O O Bi O Bi O O O O Bi O Bi O O Mo Mo O O O O Bi O O Bi O O Bi O O Bi O O O O Mo Mo O O Bi O Bi O O", "substrate_atoms": 189, "positions_from_the_learned_potential_A": [[-10.46, 9.59, 7.46], [-11.95, 9.04, 8.43], [-10.46, 12.42, 9.26], [-11.95, 10.23, 9.89], [-10.46, 11.17, 10.7], [-11.95, 12.04, 11.57], [-10.46, 9.81, 12.07], [-11.95, 8.94, 12.92], [-13.44, 8.06, 13.79], [-11.95, 10.3, 14.28], [-10.46, 11.17, 15.15], [-11.95, 12.04, 16.03], [-10.46, 9.81, 16.52], [-11.95, 8.94, 17.39], [-13.44, 8.06, 18.26], [-11.95, 10.3, 18.75], [-10.46, 11.17, 19.62], [-11.95, 12.04, 20.49], [-10.46, 9.81, 20.98], [-11.94, 8.88, 21.88], [-10.5, 12.5, 22.68], [-11.93, 10.24, 23.22], [-10.42, 11.18, 24.08], [-12.05, 11.94, 24.91], [-10.34, 10.02, 25.57], [-11.9, 9.13, 26.21], [-10.3, 12.28, 26.83], [-7.47, 9.59, 7.46], [-8.97, 9.04, 8.43], [-10.46, 7.96, 9.26], [-8.96, 10.23, 9.89], [-10.46, 6.7, 10.7], [-11.95, 7.57, 11.57], [-7.47, 9.81, 12.07], [-8.96, 8.94, 12.92], [-10.46, 8.06, 13.79], [-8.96, 10.3, 14.28], [-10.46, 6.7, 15.15], [-11.95, 7.57, 16.03], [-7.47, 9.81, 16.52], [-8.96, 8.94, 17.39], [-10.46, 8.06, 18.26], [-8.96, 10.3, 18.75], [-10.46, 6.7, 19.62], [-11.95, 7.57, 20.49], [-7.47, 9.81, 20.98], [-8.96, 8.95, 21.88], [-10.43, 8.03, 22.72], [-8.92, 10.31, 23.23], [-10.46, 6.77, 24.27], [-12.0, 7.81, 24.73], [-7.52, 9.81, 25.57], [-8.97, 8.73, 26.58], [-10.63, 7.91, 26.74], [-4.49, 5.13, 7.46], [-5.98, 4.57, 8.43], [-4.48, 7.96, 9.26], [-5.97, 5.76, 9.89], [-4.48, 6.7, 10.7], [-5.97, 7.57, 11.57], [-4.48, 5.34, 12.07], [-5.98, 4.47, 12.92], [-4.48, 8.06, 13.79], [-5.98, 5.83, 14.28], [-4.48, 6.7, 15.15], [-5.98, 7.57, 16.03], [-4.48, 5.34, 16.52], [-5.98, 4.47, 17.39], [-4.48, 8.06, 18.26], [-5.98, 5.83, 18.75], [-4.48, 6.7, 19.62], [-5.98, 7.57, 20.49], [-4.48, 5.34, 20.98], [-5.95, 4.44, 21.9], [-4.5, 8.05, 22.67], [-5.93, 5.81, 23.23], [-4.41, 6.76, 24.09], [-5.96, 7.64, 24.82], [-4.26, 5.51, 25.52], [-5.89, 4.79, 25.97], [-4.28, 8.13, 26.79], [-7.47, 5.13, 7.46], [-5.98, 9.04, 8.43], [-7.47, 7.96, 9.26], [-8.96, 5.76, 9.89], [-7.47, 6.7, 10.7], [-8.96, 7.57, 11.57], [-7.47, 5.34, 12.07], [-5.98, 8.94, 12.92], [-7.47, 8.06, 13.79], [-8.96, 5.83, 14.28], [-7.47, 6.7, 15.15], [-8.96, 7.57, 16.03], [-7.47, 5.34, 16.52], [-5.98, 8.94, 17.39], [-7.47, 8.06, 18.26], [-8.96, 5.83, 18.75], [-7.47, 6.7, 19.62], [-8.96, 7.57, 20.49], [-7.47, 5.34, 20.98], [-5.97, 8.97, 21.86], [-7.46, 8.05, 22.63], [-9.01, 5.85, 23.21], [-7.48, 6.78, 23.99], [-8.89, 7.68, 24.91], [-7.5, 5.48, 25.3], [-5.92, 8.94, 26.22], [-7.24, 7.92, 27.23], [-1.5, 5.13, 7.46], [-2.99, 4.57, 8.43], [-4.48, 3.49, 9.26], [-2.99, 5.76, 9.89], [-1.49, 6.7, 10.7], [-2.99, 7.57, 11.57], [-1.49, 5.34, 12.07], [-2.99, 4.47, 12.92], [-4.48, 3.6, 13.79], [-2.99, 5.83, 14.28], [-1.49, 6.7, 15.15], [-2.99, 7.57, 16.03], [-1.49, 5.34, 16.52], [-2.99, 4.47, 17.39], [-4.48, 3.6, 18.26], [-2.99, 5.83, 18.75], [-1.49, 6.7, 19.62], [-2.99, 7.57, 20.49], [-1.49, 5.34, 20.98], [-2.99, 4.47, 21.89], [-4.44, 3.54, 22.71], [-2.93, 5.84, 23.22], [-1.48, 6.7, 24.25], [-2.94, 7.81, 24.71], [-1.49, 5.44, 25.74], [-2.91, 3.93, 27.28], [-4.81, 3.36, 26.85], [-13.45, 9.59, 7.46], [-0.0, 0.1, 8.43], [1.49, 3.49, 9.26], [0.0, 1.29, 9.89], [-13.44, 11.17, 10.7], [0.0, 3.11, 11.57], [-13.44, 9.81, 12.07], [0.0, 0.0, 12.92], [1.49, 3.6, 13.79], [0.0, 1.36, 14.28], [1.49, 2.23, 15.15], [-0.0, 3.11, 16.03], [-13.44, 9.81, 16.52], [0.0, 0.0, 17.39], [1.49, 3.6, 18.26], [0.0, 1.36, 18.75], [1.49, 2.23, 19.62], [-0.0, 3.11, 20.49], [-13.44, 9.81, 20.98], [2.97, 4.45, 21.83], [1.47, 3.52, 22.66], [-0.09, 1.28, 23.19], [-13.49, 11.06, 23.96], [-0.02, 3.01, 24.77], [-13.56, 9.74, 25.38], [2.79, 4.39, 26.12], [1.25, 3.54, 27.3], [1.49, 5.13, 7.46], [-0.0, 4.57, 8.43], [-1.5, 3.49, 9.26], [0.0, 5.76, 9.89], [-1.49, 2.23, 10.7], [-2.99, 3.11, 11.57], [1.49, 5.34, 12.07], [-0.0, 4.47, 12.92], [-1.49, 3.6, 13.79], [-0.0, 5.83, 14.28], [-1.49, 2.23, 15.15], [-2.99, 3.11, 16.03], [1.49, 5.34, 16.52], [-0.0, 4.47, 17.39], [-1.49, 3.6, 18.26], [-0.0, 5.83, 18.75], [-1.49, 2.23, 19.62], [-2.99, 3.11, 20.49], [1.49, 5.34, 20.98], [-0.02, 4.46, 21.86], [-1.51, 3.53, 22.68], [-0.07, 5.77, 23.24], [-1.59, 2.22, 24.08], [-2.97, 3.11, 25.04], [1.33, 5.23, 25.36], [-0.16, 4.21, 26.14], [-1.35, 3.14, 27.05], [-8.36, 8.66, 48.35], [0.03, 4.09, 48.54], [-3.36, 4.69, 48.03], [-2.91, 2.34, 48.14], [-11.03, 8.96, 47.82], [-8.39, 11.21, 47.27], [-11.61, 11.0, 47.15], [0.06, 5.25, 47.29], [-7.46, 9.6, 47.21], [-5.12, 4.2, 47.04], [-13.01, 8.82, 47.02], [-4.02, 6.56, 47.11], [-5.83, 9.64, 47.78], [-6.06, 6.16, 46.38], [-1.68, 4.87, 46.57], [1.52, 4.8, 46.37], [-13.71, 10.77, 46.31], [-7.52, 8.54, 45.73], [-2.99, 2.36, 45.51], [-10.3, 11.66, 45.61], [-10.16, 9.12, 45.87], [-9.47, 6.5, 45.44], [-2.78, 7.16, 45.36], [-3.4, 4.91, 44.63], [-6.45, 4.83, 44.66], [-12.44, 11.5, 44.65], [-5.01, 7.08, 44.63], [-2.16, 3.55, 44.51], [-9.32, 7.98, 44.54], [-14.01, 9.32, 44.56], [-0.42, 3.09, 44.74], [1.84, 4.46, 43.82], [-7.9, 7.53, 43.5], [-5.7, 8.96, 43.59], [-8.97, 9.96, 43.6], [-1.06, 5.15, 43.4], [-10.63, 7.83, 43.34], [-2.58, 2.95, 42.9], [-5.09, 5.38, 42.94], [-2.36, 7.49, 42.91], [-12.65, 9.83, 42.75], [-10.06, 12.02, 42.16], [1.73, 3.01, 42.03], [-1.27, 6.23, 42.03], [-8.72, 10.73, 42.02], [-7.16, 5.27, 42.04], [0.23, 0.78, 41.96], [-5.71, 7.53, 41.94], [-6.97, 10.2, 41.71], [-7.87, 7.16, 41.17], [-2.57, 5.45, 41.12], [0.23, 5.77, 41.06], [-0.52, 2.67, 40.99], [-9.55, 9.61, 40.94], [-4.28, 3.35, 40.5], [-11.86, 12.49, 40.38], [-12.1, 10.09, 40.36], [-11.26, 7.51, 40.25], [-4.4, 8.1, 40.15], [-4.81, 5.85, 39.64], [-7.96, 5.77, 39.42], [0.99, 3.44, 39.45], [-6.47, 8.0, 39.35], [-3.56, 4.48, 39.34], [-11.01, 8.98, 39.32], [-0.56, 1.22, 39.34], [-1.83, 3.84, 39.2], [0.29, 5.33, 38.6], [-9.39, 8.55, 38.53], [-7.21, 9.88, 38.4], [-10.52, 10.92, 38.44], [-2.59, 6.08, 38.23], [-12.12, 8.75, 37.95], [-4.2, 3.91, 37.79], [-6.63, 6.3, 37.75], [-3.89, 8.41, 37.71], [0.76, 1.82, 37.55], [-11.59, 12.94, 36.96], [0.19, 3.93, 36.84], [-2.8, 7.15, 36.83], [-10.25, 11.65, 36.83], [-8.7, 6.18, 36.84], [-1.31, 1.7, 36.76], [-7.25, 8.45, 36.74], [-8.5, 11.12, 36.52], [-9.4, 8.08, 35.98], [-4.1, 6.37, 35.92], [-1.31, 6.69, 35.86], [-2.06, 3.59, 35.79], [-11.08, 10.53, 35.75], [-5.81, 4.27, 35.3], [1.54, 4.47, 35.18], [1.31, 2.08, 35.17], [-12.8, 8.43, 35.06], [-5.94, 9.02, 34.96], [-6.34, 6.77, 34.44], [-9.5, 6.69, 34.23], [-0.55, 4.35, 34.26], [-8.01, 8.91, 34.16], [-5.09, 5.4, 34.15], [-12.54, 9.9, 34.12], [-2.09, 2.14, 34.14], [-3.36, 4.76, 34.01], [-1.29, 6.25, 33.49], [-10.96, 9.47, 33.3], [-8.72, 10.81, 33.26], [-12.14, 11.85, 33.18], [-4.06, 7.02, 33.14], [-13.73, 9.74, 32.79], [-5.73, 4.88, 32.59], [-8.14, 7.25, 32.55], [-5.44, 9.26, 32.34], [-0.79, 2.72, 32.38], [1.84, 5.02, 31.61], [-1.34, 4.84, 31.53], [-4.26, 8.01, 31.67], [-11.74, 12.67, 31.66], [-10.2, 7.13, 31.75], [-2.81, 2.61, 31.54], [-8.8, 9.43, 31.49], [-9.95, 12.1, 31.56], [-11.06, 8.93, 30.93], [-5.21, 6.97, 30.66], [-2.6, 7.58, 30.84], [-3.59, 4.44, 30.68], [-12.39, 11.63, 30.4], [-7.26, 4.92, 29.94], [-0.08, 5.43, 29.89], [0.01, 3.04, 29.68], [-13.85, 9.41, 30.03], [-7.48, 9.97, 29.79], [-7.71, 7.59, 29.77], [-11.21, 7.54, 29.31], [-2.24, 5.24, 28.77], [-9.11, 9.72, 28.34], [-7.23, 6.22, 28.74], [1.02, 1.78, 28.83], [-3.72, 3.08, 28.98], [-5.7, 5.83, 27.85], [-2.91, 7.27, 28.49], [-12.34, 10.35, 27.9], [-10.24, 11.49, 28.62], [-0.11, 1.09, 27.7], [-8.64, 5.82, 27.74]], "relaxed_positions_A": [[-10.46, 9.59, 7.46], [-11.95, 9.04, 8.43], [-10.46, 12.42, 9.26], [-11.95, 10.23, 9.89], [-10.46, 11.17, 10.7], [-11.95, 12.04, 11.57], [-10.46, 9.81, 12.07], [-11.95, 8.94, 12.92], [-13.44, 8.06, 13.79], [-11.95, 10.3, 14.28], [-10.46, 11.17, 15.15], [-11.95, 12.04, 16.03], [-10.46, 9.81, 16.52], [-11.95, 8.94, 17.39], [-13.44, 8.06, 18.26], [-11.95, 10.3, 18.75], [-10.46, 11.17, 19.62], [-11.95, 12.04, 20.49], [-10.46, 9.81, 20.98], [-11.93, 8.89, 21.87], [-10.49, 12.51, 22.7], [-11.92, 10.24, 23.24], [-10.42, 11.18, 24.07], [-12.05, 11.91, 24.97], [-10.32, 10.02, 25.59], [-11.88, 9.16, 26.2], [-10.31, 12.32, 26.85], [-7.47, 9.59, 7.46], [-8.97, 9.04, 8.43], [-10.46, 7.96, 9.26], [-8.96, 10.23, 9.89], [-10.46, 6.7, 10.7], [-11.95, 7.57, 11.57], [-7.47, 9.81, 12.07], [-8.96, 8.94, 12.92], [-10.46, 8.06, 13.79], [-8.96, 10.3, 14.28], [-10.46, 6.7, 15.15], [-11.95, 7.57, 16.03], [-7.47, 9.81, 16.52], [-8.96, 8.94, 17.39], [-10.46, 8.06, 18.26], [-8.96, 10.3, 18.75], [-10.46, 6.7, 19.62], [-11.95, 7.57, 20.49], [-7.47, 9.81, 20.98], [-8.96, 8.95, 21.87], [-10.42, 8.04, 22.74], [-8.92, 10.29, 23.25], [-10.47, 6.74, 24.26], [-11.99, 7.77, 24.78], [-7.53, 9.75, 25.63], [-9.0, 8.69, 26.64], [-10.68, 7.92, 26.83], [-4.49, 5.13, 7.46], [-5.98, 4.57, 8.43], [-4.48, 7.96, 9.26], [-5.97, 5.76, 9.89], [-4.48, 6.7, 10.7], [-5.97, 7.57, 11.57], [-4.48, 5.34, 12.07], [-5.98, 4.47, 12.92], [-4.48, 8.06, 13.79], [-5.98, 5.83, 14.28], [-4.48, 6.7, 15.15], [-5.98, 7.57, 16.03], [-4.48, 5.34, 16.52], [-5.98, 4.47, 17.39], [-4.48, 8.06, 18.26], [-5.98, 5.83, 18.75], [-4.48, 6.7, 19.62], [-5.98, 7.57, 20.49], [-4.48, 5.34, 20.98], [-5.95, 4.44, 21.89], [-4.49, 8.06, 22.71], [-5.91, 5.79, 23.3], [-4.39, 6.75, 24.11], [-5.95, 7.55, 24.98], [-4.18, 5.47, 25.66], [-5.89, 4.81, 25.98], [-4.3, 8.15, 26.86], [-7.47, 5.13, 7.46], [-5.98, 9.04, 8.43], [-7.47, 7.96, 9.26], [-8.96, 5.76, 9.89], [-7.47, 6.7, 10.7], [-8.96, 7.57, 11.57], [-7.47, 5.34, 12.07], [-5.98, 8.94, 12.92], [-7.47, 8.06, 13.79], [-8.96, 5.83, 14.28], [-7.47, 6.7, 15.15], [-8.96, 7.57, 16.03], [-7.47, 5.34, 16.52], [-5.98, 8.94, 17.39], [-7.47, 8.06, 18.26], [-8.96, 5.83, 18.75], [-7.47, 6.7, 19.62], [-8.96, 7.57, 20.49], [-7.47, 5.34, 20.98], [-5.97, 8.97, 21.85], [-7.45, 8.07, 22.7], [-9.0, 5.84, 23.25], [-7.47, 6.77, 24.02], [-8.9, 7.59, 25.02], [-7.49, 5.45, 25.33], [-5.9, 8.98, 26.27], [-7.08, 7.94, 27.48], [-1.5, 5.13, 7.46], [-2.99, 4.57, 8.43], [-4.48, 3.49, 9.26], [-2.99, 5.76, 9.89], [-1.49, 6.7, 10.7], [-2.99, 7.57, 11.57], [-1.49, 5.34, 12.07], [-2.99, 4.47, 12.92], [-4.48, 3.6, 13.79], [-2.99, 5.83, 14.28], [-1.49, 6.7, 15.15], [-2.99, 7.57, 16.03], [-1.49, 5.34, 16.52], [-2.99, 4.47, 17.39], [-4.48, 3.6, 18.26], [-2.99, 5.83, 18.75], [-1.49, 6.7, 19.62], [-2.99, 7.57, 20.49], [-1.49, 5.34, 20.98], [-2.99, 4.47, 21.88], [-4.44, 3.55, 22.73], [-2.94, 5.82, 23.27], [-1.48, 6.7, 24.25], [-2.94, 7.79, 24.77], [-1.48, 5.41, 25.75], [-2.9, 4.18, 27.19], [-4.88, 3.31, 26.82], [-13.45, 9.59, 7.46], [-0.0, 0.1, 8.43], [1.49, 3.49, 9.26], [0.0, 1.29, 9.89], [-13.44, 11.17, 10.7], [0.0, 3.11, 11.57], [-13.44, 9.81, 12.07], [0.0, 0.0, 12.92], [1.49, 3.6, 13.79], [0.0, 1.36, 14.28], [1.49, 2.23, 15.15], [-0.0, 3.11, 16.03], [-13.44, 9.81, 16.52], [0.0, 0.0, 17.39], [1.49, 3.6, 18.26], [0.0, 1.36, 18.75], [1.49, 2.23, 19.62], [-0.0, 3.11, 20.49], [-13.44, 9.81, 20.98], [2.97, 4.45, 21.82], [1.47, 3.54, 22.69], [-0.08, 1.26, 23.21], [-13.49, 11.06, 23.96], [-0.02, 2.93, 24.85], [-13.54, 9.74, 25.38], [2.84, 4.42, 26.12], [1.31, 3.51, 27.39], [1.49, 5.13, 7.46], [-0.0, 4.57, 8.43], [-1.5, 3.49, 9.26], [0.0, 5.76, 9.89], [-1.49, 2.23, 10.7], [-2.99, 3.11, 11.57], [1.49, 5.34, 12.07], [-0.0, 4.47, 12.92], [-1.49, 3.6, 13.79], [0.0, 5.83, 14.28], [-1.49, 2.23, 15.15], [-2.99, 3.11, 16.03], [1.49, 5.34, 16.52], [-0.0, 4.47, 17.39], [-1.49, 3.6, 18.26], [0.0, 5.83, 18.75], [-1.49, 2.23, 19.62], [-2.99, 3.11, 20.49], [1.49, 5.34, 20.98], [-0.02, 4.46, 21.85], [-1.5, 3.54, 22.7], [-0.07, 5.75, 23.27], [-1.59, 2.19, 24.07], [-2.96, 3.1, 25.08], [1.32, 5.2, 25.41], [-0.15, 4.16, 26.17], [-1.37, 3.24, 27.17], [-8.4, 8.78, 48.23], [-0.11, 4.25, 48.51], [-3.46, 4.76, 47.91], [-2.98, 2.48, 48.03], [-11.02, 9.05, 47.76], [-8.35, 11.34, 47.13], [-11.62, 11.1, 47.09], [-0.04, 5.36, 47.21], [-7.45, 9.71, 47.11], [-5.19, 4.26, 46.88], [-13.0, 8.93, 46.95], [-4.1, 6.64, 46.95], [-5.86, 9.75, 47.74], [-6.14, 6.23, 46.23], [-1.77, 4.98, 46.48], [1.43, 4.85, 46.34], [-13.73, 10.89, 46.29], [-7.45, 8.63, 45.62], [-3.05, 2.4, 45.39], [-10.33, 11.78, 45.54], [-10.07, 9.22, 45.85], [-9.37, 6.58, 45.35], [-2.85, 7.21, 45.24], [-3.48, 4.95, 44.5], [-6.52, 4.89, 44.51], [-12.52, 11.63, 44.62], [-5.09, 7.15, 44.49], [-2.23, 3.59, 44.39], [-9.29, 8.09, 44.49], [-14.08, 9.44, 44.56], [-0.49, 3.2, 44.67], [1.78, 4.61, 43.79], [-7.91, 7.68, 43.35], [-5.79, 9.03, 43.48], [-8.96, 10.09, 43.62], [-1.17, 5.23, 43.27], [-10.67, 7.98, 43.37], [-2.59, 2.94, 42.78], [-5.17, 5.45, 42.81], [-2.35, 7.63, 42.66], [-12.74, 9.98, 42.75], [-10.1, 12.15, 42.18], [1.66, 3.18, 42.02], [-1.34, 6.28, 41.87], [-8.78, 10.85, 42.03], [-7.22, 5.34, 41.86], [0.16, 0.93, 41.96], [-5.75, 7.63, 41.75], [-7.01, 10.42, 41.68], [-7.9, 7.25, 41.03], [-2.66, 5.51, 40.98], [0.12, 5.69, 40.9], [-0.53, 2.85, 40.89], [-9.6, 9.7, 40.98], [-4.22, 3.34, 40.27], [-11.91, 12.61, 40.37], [-12.12, 10.24, 40.36], [-11.36, 7.62, 40.23], [-4.41, 8.17, 40.07], [-4.8, 5.88, 39.44], [-7.93, 5.79, 39.26], [0.99, 3.53, 39.36], [-6.43, 8.07, 39.19], [-3.53, 4.55, 39.18], [-11.07, 9.08, 39.3], [-0.57, 1.33, 39.28], [-1.78, 3.93, 39.1], [0.26, 5.46, 38.54], [-9.47, 8.62, 38.52], [-7.14, 9.99, 38.34], [-10.56, 11.01, 38.4], [-2.49, 6.16, 38.11], [-12.2, 8.87, 37.95], [-4.12, 3.98, 37.61], [-6.58, 6.37, 37.62], [-3.85, 8.43, 37.46], [0.73, 1.93, 37.53], [-11.63, 13.05, 36.9], [0.18, 4.06, 36.74], [-2.72, 7.19, 36.68], [-10.29, 11.74, 36.81], [-8.68, 6.28, 36.78], [-1.3, 1.85, 36.65], [-7.24, 8.57, 36.67], [-8.54, 11.25, 36.49], [-9.37, 8.16, 35.91], [-3.9, 6.23, 35.8], [-1.19, 6.72, 35.68], [-2.0, 3.71, 35.62], [-11.1, 10.61, 35.72], [-5.75, 4.21, 35.13], [1.58, 4.58, 35.15], [1.35, 2.23, 35.17], [-12.84, 8.51, 35.0], [-5.91, 9.08, 34.93], [-6.26, 6.82, 34.72], [-9.48, 6.74, 34.21], [-0.48, 4.44, 34.05], [-7.97, 8.93, 34.11], [-5.11, 5.49, 34.08], [-12.59, 10.01, 34.13], [-1.99, 2.24, 33.95], [-3.47, 4.68, 33.68], [-1.12, 6.43, 33.28], [-11.0, 9.58, 33.31], [-8.71, 10.86, 33.24], [-12.18, 11.97, 33.12], [-4.14, 7.14, 33.13], [-13.77, 9.85, 32.8], [-6.0, 5.2, 32.59], [-8.15, 7.31, 32.47], [-5.61, 9.27, 32.25], [-0.68, 2.87, 32.21], [1.9, 5.1, 31.46], [-1.25, 4.96, 31.36], [-4.29, 8.11, 31.64], [-11.74, 12.77, 31.6], [-10.2, 7.2, 31.74], [-2.73, 2.72, 31.39], [-8.77, 9.47, 31.52], [-9.91, 12.19, 31.58], [-11.11, 8.97, 30.9], [-5.13, 7.03, 30.57], [-2.54, 7.78, 30.97], [-3.54, 4.6, 30.66], [-12.33, 11.68, 30.34], [-7.3, 5.03, 29.94], [-0.08, 5.59, 29.69], [0.11, 3.13, 29.63], [-13.78, 9.48, 30.0], [-7.44, 9.98, 29.81], [-7.71, 7.64, 29.84], [-11.19, 7.56, 29.31], [-2.18, 5.44, 28.71], [-9.07, 9.73, 28.35], [-7.23, 6.32, 28.71], [1.09, 1.86, 28.77], [-3.72, 3.34, 28.92], [-5.72, 5.76, 27.86], [-2.91, 7.48, 28.47], [-12.27, 10.37, 27.86], [-10.2, 11.51, 28.61], [-0.07, 1.15, 27.68], [-8.64, 5.97, 27.71]], "largest_force_eV_per_A": 0.011}, "notes_on_the_results": {"warnings": ["The slab of Bi₂MoO₆ carries a field, by which its levels are put 0.13 eV lower at the interface than in its middle. The values are less sure for that.", "Bi₂MoO₆'s bare levels, and so the dipole, are those of its partly filled plane, and may be far from a real surface's. So may the line-up, where the crystals hardly bond.", "The joined cell has rearranged, moving an atom of O in Bi₂MoO₆ by 1.4 Å, and another search could end elsewhere.", "In the joined cell, through much of the slab of Bi₂MoO₆, some distances between neighbours have changed by about 0.4 Å beyond any strain, so it may no longer have the structure that is named.", "The film is thin, and has vacuum above it, so one under an electrode could keep more polarisation. Where the cell is wide enough, it may have lost its field by splitting into columns that are polarised in opposite directions, in a pattern that depends on the cell and can differ between the joined cell and the film alone. The comparison with measurements had nearly rigid films, and doesn't test a freed one.", "The pairs of endings were ranked with nearly rigid films, and another could come first if its film were freed too. The standard errors don't allow for that, or for a tie.", "The comparison with measurements had no search of the whole zone, and took every spin–orbit shift from r²SCAN, so it doesn't test how the edges of Bi₂MoO₆ are found here."]}, "run_times": ["structure search with the learned potential PET-MAD and D3 (333 atoms): 1,549 s on 16 vCPUs (AMD EPYC).", "r²SCAN+rVV10 potentials and edges of a bulk crystal in our DFT code, 2 runs (6 to 36 atoms): 4 to 11 s each on 16 vCPUs (AMD EPYC).", "HSE06 band edges of a bulk crystal in our DFT code (6 atoms): 4 s on 16 vCPUs (AMD EPYC).", "HSE06 band edges of a bulk crystal in our DFT code (36 atoms): 47 s on 60 vCPUs (AMD EPYC).", "r²SCAN+rVV10 relaxation of a slab in our DFT code, 5 runs (144 to 333 atoms): 75 to 4,071 s each on 16 vCPUs (AMD EPYC, Intel Xeon).", "r²SCAN+rVV10 single point of a slab in our DFT code, 5 runs (144 to 333 atoms): 38 to 738 s each on 16 vCPUs (AMD EPYC, Intel Xeon).", "r²SCAN+rVV10 single point of a slab in our DFT code, 2 runs (333 atoms): 204 to 379 s each on 32 vCPUs (AMD EPYC, Intel Xeon).", "r²SCAN+rVV10 single point of a slab in our DFT code (189 atoms): 243 s on 8 vCPUs (Intel Xeon).", "r²SCAN+rVV10 single point of a slab in our DFT code, 2 runs (144 atoms): 79 to 174 s each on 16 vCPUs (AMD EPYC).", "potentials and band edges of a bulk crystal in our DFT code, in r²SCAN+rVV10, 2 runs (6 to 36 atoms): 10 to 40 s each on 16 vCPUs (Intel Xeon).", "r²SCAN+rVV10 relaxation of a slab in our DFT code, by its own optimiser, 2 runs (144 to 333 atoms): 203 to 936 s each on 32 vCPUs (AMD EPYC).", "HSE06 band edges of MgH₂, at listed points and over the zone, in our DFT code (6 atoms): 6 s on 16 vCPUs (AMD EPYC).", "HSE06 band edges of Bi₂MoO₆, at listed points and over the zone, in our DFT code (36 atoms): 37 s on 16 vCPUs (AMD EPYC).", "HSE06 band edges of Bi₂MoO₆ over the zone, without and with spin–orbit coupling, each started from r²SCAN, in our DFT code (36 atoms): 466 s on 16 vCPUs (Intel Xeon)."]}